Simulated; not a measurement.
{"formula": "Sr2SeAt2", "space_group": "P-3m1", "property": "band gap", "method": {"name": "HSE06, without phonons or spin–orbit coupling, but for the values that name the coupling", "program": "dft", "known_error": "We have no test against measurement on compounds of Po or At, and in our tests on 56 of Tl, Pb or Bi, HSE06 without spin–orbit coupling missed the measured gap by 0.5 eV on average, and was usually too wide."}, "notes": ["The change that spin–orbit coupling makes to the gap is from HSE06 made self-consistent with it.", "In our tests on 16 gaps under 4 eV, HSE06 with the coupling was 0.2 eV narrower than measured on average, and it can be 1 eV narrower in an ionic crystal.", "The remaining notes are on the crystal's structure and ground state.", "Nearly all the compounds of At from which the hull is built are copies of like elements' compounds, so a missing competing phase is likelier than usual.", "Spin–orbit coupling, left out unless a result names it, is strong in At. In our r²SCAN tests it raised four astatides' formation energies by 0.2 eV per At atom, lowered KAtF₄'s by as much, and narrowed the astatides' gaps by up to 0.9 eV."], "values": {"band_gap_eV": 3.41, "gap_type": "indirect", "valence_top_at": "Γ", "conduction_bottom_at": "M", "least_direct_gap_eV": 3.71, "least_direct_gap_at": "Γ", "band_gap_with_spin_orbit_eV": 2.55, "least_direct_gap_with_spin_orbit_eV": 2.85}, "structure": {"cell": {"a": 4.58, "c": 11.039}, "sites": [["Sr", "2d", "1/3", "2/3", 0.1585], ["Se", "1a", 0, 0, 0], ["At", "2d", "1/3", "2/3", 0.6571]], "relaxed_in": "r²SCAN+rVV10", "starting_structure": "a guess, made by putting other elements into another crystal's structure, with its cell estimated from like compounds, by learned potentials and a fit to DFT's volumes"}, "ground_state": {"method": "r²SCAN+rVV10", "program": "dft", "energy_above_hull_meV_per_atom": 20, "band_gap_eV": 2.94, "band_gap_with_spin_orbit_eV": 2.15, "magnetic_order": "none"}, "run_times": {"this_property": ["HSE06 single point with band energies (5 atoms, 50 k-points, bands at 3 k-points): 22 s on 16 vCPUs (Intel Xeon).", "HSE06 single point (5 atoms, 36 k-points): 12 s on 16 vCPUs (Intel Xeon).", "HSE06+SOC single point (5 atoms, 36 k-points): 80 s on 16 vCPUs (Intel Xeon).", "Together these used 30 vCPU-minutes."]}}